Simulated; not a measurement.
{"material": "Cmcm Gd₃NbO₇(100) on Fd-3m Ca₂Ta₂O₇(110)", "family": "junctions of semiconductors and insulators", "design": {"substrate": "Ca2Ta2O7", "film": "Gd3NbO7", "fit": 1}, "method": "One abrupt interface between two stoichiometric slabs in vacuum, at 0 K, with the film strained to the substrate. Indices are on the axes of each space group's standard setting. Each crystal was relaxed beforehand in r²SCAN+rVV10 in VASP. The learned potential PET-MAD ranked its faces and endings, and with D3 chose the arrangement, and but for magnetic metals and some other magnets set the film's thinning and inner displacements and each slab's far face, which DFT holds as they are. r²SCAN+rVV10 in our DFT code (PAW, 480 eV, dipole correction) relaxed up to 6 Å on each side of the interface, and the same atoms of each slab alone, for up to three pairs of endings. The values are those of the pair with the highest work of separation less the cost of its two cuts, which is the potential's less what the bare slabs gain in DFT. Band edges are those of the unstrained bulk crystals in HSE06, plus any spin–orbit shift from r²SCAN in VASP, lined up by the atoms' potentials in each slab's middle, and followed to the interface along any field there.", "check_against_measurements": {"summary": "The valence offsets were compared with published measurements on 103 pairs, whatever face was measured, and the conduction offsets on 40, many of them derived from measured gaps. They were 0.91 and 0.93 eV off (root mean square). Half of the valence offsets were within 0.38 eV, but 19 missed by over 1 eV, and the worst by 3.9 eV. Sorted afterwards, those with a face that is said to be made neutral by a partly filled plane, or with a warning of a field, did no better than predicting no change, and those with a gap of over 6 eV were about 1.2 eV off. The work and the dipole are unchecked. About a fifth of the library was added after this comparison: most of its magnets, ordered alloys and semimetals, every crystal of over 24 atoms, and those with Pr, Nd or a noble gas.", "properties": {"valence offset": {"bar": "missed, with a mean error in a change of 0.92 eV, against a bar of 0.35 and 1.76 for predicting no change", "least_change_taken_as_resolved": "0.95 eV"}, "conduction offset": {"bar": "missed, with a mean error in a change of 0.70 eV, against a bar of 0.35 and 1.42 for predicting no change", "least_change_taken_as_resolved": "0.95 eV"}}}, "known_limit": "Where our DFT code holds a lanthanide's 4f shell in the core, it uses pslibrary's PAW files with an added f projector. That projector was set by agreement with VASP, so a repeat in VASP isn't wholly independent. Our DFT code often warns that a k-mesh, which is shifted off Γ, lacks the crystal's symmetry. For 107 bulk crystals with that warning, the HSE06 gaps were within 0.1 eV of VASP's. Its effect on the slabs is untested.", "warnings": ["The 4f electrons of Gd are held in the core, as for a trivalent atom, by pslibrary's PAW files with an added f projector that was set by agreement with VASP.", "Nothing tests how far the two crystals would react in time, or whether this interface could be grown. Other faces, endings or oxygen contents can give very different values."], "caution": "Some of these results are doubtful; see the notes after them.", "substrate": {"formula": "Ca2Ta2O7", "space_group": "Fd-3m", "lattice_lengths_A": [10.412, 10.412, 10.412], "face": "(110)", "cells_in_the_ending": 1, "outer_planes_before_relaxing": "O₂, CaTa at 0.4 Å, O₂ at 0.8 Å, Ca₂Ta₂O₆ at 2.3 Å (the cut goes through a plane of O₄, and leaves it partly filled, with O₂)", "on_the_relaxed_bare_face": "each element's outermost atom lies at a depth of 0.0 Å for O, 0.5 Å for Ca and 0.5 Å for Ta", "hse06_gap_eV": 3.71, "r2scan_rvv10_gap_without_spin_orbit_coupling_eV": 2.78, "spin_orbit_coupling_included": true, "bare_ionisation_energy_eV": 6.14, "bare_electron_affinity_eV": 2.43}, "film": {"formula": "Gd3NbO7", "space_group": "Cmcm", "lattice_lengths_A": [7.429, 10.543, 7.512], "face": "(100)", "cells_in_the_ending": 1, "outer_planes_before_relaxing": "Gd₂O₄, Gd₂Nb₂O₆ at 1.7 Å (the cut goes through a plane of Gd₄O₄, and leaves it partly filled, with Gd₂O₄)", "on_the_relaxed_bare_face": "each element's outermost atom lies at a depth of 0.0 Å for Gd, 0.3 Å for O and 1.6 Å for Nb", "note": "The lattice lengths are the unstrained crystal's, and the bare levels the strained film's.", "hse06_gap_eV": 4.26, "r2scan_rvv10_gap_without_spin_orbit_coupling_eV": 3.24, "spin_orbit_coupling_included": true, "bare_ionisation_energy_eV": 4.43, "bare_electron_affinity_eV": 0.17}, "fit": "1 cell of Gd₃NbO₇(100) on 1 of Ca₂Ta₂O₇(110), with [001] along [1-10], in 76.7 Å² and 220 atoms; the film is strained by −1.2% and −2.0% in the plane and +1.7% along its normal", "values": {"valence_offset_eV": -1.21, "conduction_offset_eV": -0.66, "work_of_separation_J_per_m2": 2.86, "shortest_distance_across_A": 1.9, "interface_dipole_eV": -2.92, "alignment": "staggered (type II), with the lower conduction edge in Gd₃NbO₇ and the higher valence edge in Ca₂Ta₂O₇"}, "standard_errors": {}, "definitions": {"valence_offset_eV": "The film's valence edge less the substrate's.", "conduction_offset_eV": "The film's conduction edge less the substrate's.", "work_of_separation_J_per_m2": "The energy to part the interface into two relaxed slabs, with the film still strained.", "shortest_distance_across_A": "The shortest distance between an atom of the substrate and one of the film.", "interface_dipole_eV": "How far joining raises the film's levels against the substrate's, from where a common vacuum level puts them."}, "search": ["the learned potential PET-MAD, with D3's dispersion, relaxed 40 placings of 3 pairs of endings, and has a work of separation of 2.82 J/m² for this one", "Ca₂Ta₂O₇ ends, before relaxing and in one cell of its face, in O₂, CaTa at 0.4 Å, O₂ at 0.8 Å, Ca₂Ta₂O₆ at 2.3 Å (the cut goes through a plane of O₄, and leaves it partly filled, with O₂)", "Gd₃NbO₇ ends, before relaxing and in one cell of its face, in Gd₂O₄, Gd₂Nb₂O₆ at 1.7 Å (the cut goes through a plane of Gd₄O₄, and leaves it partly filled, with Gd₂O₄)", "the potential has no spin, and was given Y in place of Gd"], "other_endings": ["in the same DFT with Gd₃NbO₇ ending in O, Gd₂O₃ at 0.7 Å, Gd₂Nb₂O₆ at 2.3 Å (the cut goes through a plane of Gd₂O₄, and leaves it partly filled, with O), which ranks 0.09 J/m² behind: valence offset −1.07 eV, conduction offset −0.52 eV, dipole −1.82 eV and work of separation 2.77 J/m², with a bare ionisation energy of 5.40 eV for Gd₃NbO₇ and O–Ta nearest across (its joined cell's furthest atom, of Ca, moved 3.51 Å; less sure, for a rearranged joined cell and the start of a reaction or of mixing)", "in the same DFT with Gd₃NbO₇ ending in Gd₂, O₄ at 0.5 Å, Gd₂Nb₂O₆ at 2.0 Å (the cut goes through a plane of Gd₄O₄, and leaves it partly filled, with Gd₂), which ranks 1.15 J/m² behind: valence offset −0.86 eV, conduction offset −0.32 eV, dipole −1.65 eV and work of separation 1.80 J/m², with a bare ionisation energy of 5.36 eV for Gd₃NbO₇ and O–Ta nearest across (its joined cell's furthest atom, of O, moved 1.27 Å; less sure, for a rearranged joined cell and a rearranged bare slab)"], "bonding": "shortest distance across 1.90 Å (O–Ta, the film's atom first); contacts within 1.17 times their covalent radii and 0.7 Å of both atoms' shortest: O–Ta 3.9 per nm² at 1.90–1.92 Å, Gd–O 11.7 per nm² at 2.10–2.49 Å, O–Ca 7.8 per nm² at 2.45–2.49 Å", "structure": {"cell_A": [[7.362, 0.0, 0.0], [0.0, 10.412, 0.0], [0.0, 0.0, 51.2]], "symbols": "O O Ca Ta O O Ca Ca Ta Ta O O O O O O O O O O Ca Ca Ta Ta O O O O Ca Ca Ta Ta O O O O O O O O O O Ca Ca Ta Ta O O O O Ca Ca Ta Ta O O O O O O O O O O Ca Ca Ta Ta O O O O Ca Ca Ta Ta O O O O O O O O O O Ca Ca Ta Ta O O O O Ca Ca Ta Ta O O O O O O O O Ca Ta O O Gd Gd O O O O Gd Gd Nb Nb O O O O O O O O O O Gd Gd Gd Gd O O O O Gd Gd Nb Nb O O O O O O O O O O Gd Gd Gd Gd O O O O Gd Gd Nb Nb O O O O O O O O O O Gd Gd Gd Gd O O O O Gd Gd Nb Nb O O O O O O O O O O Gd Gd Gd Gd O O O O Gd Gd Nb Nb O O O O O O O O O O Gd Gd", "substrate_atoms": 110, "positions_from_the_learned_potential_A": [[5.86, 2.85, 6.89], [1.5, 2.85, 6.88], [3.67, 3.96, 7.39], [7.36, 3.8, 7.38], [1.37, 5.4, 7.64], [6.0, 5.41, 7.64], [1.88, 1.3, 9.0], [5.48, 1.3, 9.01], [1.76, 6.42, 9.19], [5.6, 6.42, 9.2], [3.68, 2.78, 9.15], [7.36, 0.31, 9.33], [0.0, 7.27, 9.11], [3.68, 6.17, 8.8], [7.36, 3.28, 9.18], [3.68, 10.11, 9.14], [1.47, 5.22, 10.58], [2.26, 7.92, 10.35], [5.11, 7.92, 10.35], [5.89, 5.22, 10.58], [0.0, 9.18, 10.89], [3.68, 3.78, 11.11], [7.36, 3.82, 11.05], [3.68, 9.24, 10.76], [5.91, 2.67, 11.4], [5.1, 0.05, 11.42], [2.25, 0.04, 11.42], [1.45, 2.67, 11.4], [5.52, 6.51, 12.81], [1.84, 6.51, 12.81], [5.52, 1.3, 12.81], [1.84, 1.3, 12.81], [0.0, 7.81, 12.81], [3.68, 5.21, 12.81], [3.68, 2.01, 12.81], [0.0, 0.59, 12.81], [3.68, 8.4, 12.81], [0.0, 4.61, 12.81], [5.1, 0.0, 14.23], [5.94, 2.6, 14.23], [1.42, 2.6, 14.23], [2.26, 0.0, 14.23], [3.68, 3.9, 14.65], [0.0, 9.11, 14.65], [3.68, 9.11, 14.65], [0.0, 3.9, 14.65], [2.26, 7.81, 15.07], [1.42, 5.21, 15.07], [5.94, 5.21, 15.07], [5.1, 7.81, 15.07], [1.84, 1.3, 16.49], [5.52, 1.3, 16.49], [1.84, 6.51, 16.49], [5.52, 6.51, 16.49], [3.68, 2.6, 16.49], [0.0, 0.0, 16.49], [0.0, 7.21, 16.49], [3.68, 5.8, 16.49], [0.0, 3.2, 16.49], [3.68, 9.82, 16.49], [1.42, 5.21, 17.91], [2.26, 7.81, 17.91], [5.1, 7.81, 17.91], [5.94, 5.21, 17.91], [0.0, 9.11, 18.33], [3.68, 3.9, 18.33], [0.0, 3.9, 18.33], [3.68, 9.11, 18.33], [5.94, 2.6, 18.76], [5.1, 0.0, 18.76], [2.26, 0.0, 18.76], [1.42, 2.6, 18.76], [5.51, 6.56, 20.17], [1.85, 6.56, 20.17], [5.54, 1.3, 20.16], [1.84, 1.3, 20.16], [7.36, 7.84, 20.22], [3.68, 5.27, 20.1], [3.68, 2.01, 20.16], [0.0, 0.59, 20.16], [3.68, 8.46, 20.23], [0.0, 4.66, 20.14], [5.14, 10.4, 21.6], [5.92, 2.65, 21.51], [1.44, 2.65, 21.51], [2.22, 10.4, 21.6], [3.68, 4.0, 21.87], [0.0, 9.04, 22.1], [3.68, 9.16, 22.18], [0.0, 4.03, 22.0], [2.28, 7.85, 22.67], [1.44, 5.24, 22.42], [5.92, 5.23, 22.42], [5.08, 7.85, 22.67], [1.84, 1.41, 23.51], [5.53, 1.41, 23.51], [1.84, 6.49, 24.03], [5.53, 6.49, 24.04], [3.68, 2.69, 23.72], [0.0, 0.05, 23.9], [7.36, 7.08, 23.92], [3.68, 5.7, 23.87], [7.36, 3.06, 23.68], [3.68, 10.11, 23.85], [1.47, 4.85, 25.2], [5.89, 4.85, 25.2], [3.68, 9.45, 25.97], [7.36, 3.55, 25.64], [5.95, 2.12, 25.79], [1.42, 2.12, 25.79], [3.68, 5.35, 44.32], [7.36, 9.62, 44.32], [5.67, 6.12, 44.11], [1.7, 6.12, 44.11], [5.37, 8.86, 44.09], [1.99, 8.87, 44.09], [1.84, 2.27, 42.31], [5.53, 2.28, 42.31], [1.85, 7.49, 42.81], [5.53, 7.48, 42.81], [7.36, 0.75, 42.96], [3.68, 3.8, 42.96], [0.0, 8.16, 42.65], [3.69, 6.8, 42.65], [0.0, 3.45, 42.47], [3.69, 1.11, 42.47], [5.33, 8.76, 41.18], [2.04, 8.76, 41.18], [5.72, 6.2, 41.19], [1.64, 6.2, 41.19], [0.0, 9.81, 40.94], [3.68, 5.16, 40.94], [3.69, 10.16, 40.76], [0.0, 4.8, 40.76], [5.86, 1.01, 40.43], [1.5, 1.01, 40.43], [5.18, 3.54, 40.43], [2.18, 3.54, 40.43], [1.84, 7.48, 38.96], [5.52, 7.48, 38.96], [1.84, 2.28, 38.96], [5.52, 2.28, 38.96], [0.0, 6.03, 38.96], [3.69, 8.94, 38.96], [0.0, 3.01, 38.96], [3.68, 1.54, 38.96], [0.0, 8.84, 38.96], [3.68, 6.13, 38.96], [5.28, 3.58, 37.49], [2.09, 3.58, 37.49], [5.77, 0.97, 37.49], [1.6, 0.97, 37.5], [0.0, 4.7, 37.2], [3.68, 10.26, 37.21], [3.68, 5.06, 36.93], [0.0, 9.91, 36.94], [5.77, 6.18, 36.64], [1.6, 6.18, 36.64], [5.28, 8.79, 36.65], [2.09, 8.78, 36.65], [1.84, 2.28, 35.18], [5.52, 2.28, 35.18], [1.84, 7.48, 35.18], [5.52, 7.48, 35.18], [0.0, 0.82, 35.18], [3.69, 3.73, 35.18], [0.0, 8.22, 35.18], [3.68, 6.75, 35.18], [0.0, 3.63, 35.18], [3.68, 0.92, 35.18], [5.28, 8.79, 33.72], [2.09, 8.79, 33.72], [5.77, 6.18, 33.72], [1.6, 6.18, 33.72], [0.0, 9.91, 33.43], [3.68, 5.06, 33.43], [3.68, 10.26, 33.16], [0.0, 4.7, 33.16], [5.77, 0.97, 32.87], [1.6, 0.97, 32.87], [5.28, 3.58, 32.87], [2.09, 3.58, 32.87], [1.84, 7.5, 31.56], [5.53, 7.5, 31.55], [1.88, 2.25, 31.44], [5.54, 2.26, 31.44], [0.0, 6.03, 31.34], [3.68, 8.88, 31.47], [0.01, 3.0, 31.37], [3.69, 1.64, 31.54], [0.0, 8.85, 31.53], [3.68, 6.08, 31.36], [5.25, 3.49, 29.9], [2.11, 3.49, 29.9], [5.63, 0.82, 30.05], [1.74, 0.82, 30.04], [0.0, 4.71, 29.59], [3.69, 9.91, 29.57], [3.68, 5.08, 29.25], [0.01, 9.88, 29.46], [5.71, 5.93, 28.78], [1.65, 5.93, 28.77], [5.56, 8.43, 29.42], [1.81, 8.42, 29.42], [1.94, 2.14, 28.04], [5.42, 2.14, 28.04], [1.75, 7.5, 27.62], [5.61, 7.5, 27.62], [7.36, 1.09, 28.0], [3.68, 3.62, 27.51], [7.36, 7.05, 27.03], [3.68, 7.23, 27.77], [7.36, 3.7, 27.55], [3.68, 0.8, 27.8], [5.77, 9.39, 27.12], [1.58, 9.39, 27.12], [5.08, 7.45, 25.59], [2.28, 7.46, 25.59], [7.36, 0.08, 26.04], [3.68, 3.97, 25.36]], "relaxed_positions_A": [[5.86, 2.85, 6.89], [1.5, 2.85, 6.88], [3.67, 3.96, 7.39], [7.36, 3.8, 7.38], [1.37, 5.4, 7.64], [6.0, 5.41, 7.64], [1.88, 1.3, 9.0], [5.48, 1.3, 9.01], [1.76, 6.42, 9.19], [5.6, 6.42, 9.2], [3.68, 2.78, 9.15], [7.36, 0.31, 9.33], [0.0, 7.27, 9.11], [3.68, 6.17, 8.8], [7.36, 3.28, 9.18], [3.68, 10.11, 9.14], [1.47, 5.22, 10.58], [2.26, 7.92, 10.35], [5.11, 7.92, 10.35], [5.89, 5.22, 10.58], [0.0, 9.18, 10.89], [3.68, 3.78, 11.11], [7.36, 3.82, 11.05], [3.68, 9.24, 10.76], [5.91, 2.67, 11.4], [5.1, 0.05, 11.42], [2.25, 0.04, 11.42], [1.45, 2.67, 11.4], [5.52, 6.51, 12.81], [1.84, 6.51, 12.81], [5.52, 1.3, 12.81], [1.84, 1.3, 12.81], [0.0, 7.81, 12.81], [3.68, 5.21, 12.81], [3.68, 2.01, 12.81], [0.0, 0.59, 12.81], [3.68, 8.4, 12.81], [0.0, 4.61, 12.81], [5.1, 0.0, 14.23], [5.94, 2.6, 14.23], [1.42, 2.6, 14.23], [2.26, 0.0, 14.23], [3.68, 3.9, 14.65], [0.0, 9.11, 14.65], [3.68, 9.11, 14.65], [0.0, 3.9, 14.65], [2.26, 7.81, 15.07], [1.42, 5.21, 15.07], [5.94, 5.21, 15.07], [5.1, 7.81, 15.07], [1.84, 1.3, 16.49], [5.52, 1.3, 16.49], [1.84, 6.51, 16.49], [5.52, 6.51, 16.49], [3.68, 2.6, 16.49], [0.0, 0.0, 16.49], [0.0, 7.21, 16.49], [3.68, 5.8, 16.49], [0.0, 3.2, 16.49], [3.68, 9.82, 16.49], [1.42, 5.21, 17.91], [2.26, 7.81, 17.91], [5.1, 7.81, 17.91], [5.94, 5.21, 17.91], [0.0, 9.11, 18.33], [3.68, 3.9, 18.33], [0.0, 3.9, 18.33], [3.68, 9.11, 18.33], [5.94, 2.6, 18.76], [5.1, 0.0, 18.76], [2.26, 0.0, 18.76], [1.42, 2.6, 18.76], [5.51, 6.57, 20.16], [1.85, 6.57, 20.16], [5.53, 1.3, 20.16], [1.83, 1.3, 20.16], [7.36, 7.84, 20.23], [3.68, 5.28, 20.1], [3.68, 2.0, 20.17], [0.0, 0.6, 20.17], [3.68, 8.46, 20.24], [0.0, 4.66, 20.15], [5.13, 10.41, 21.6], [5.92, 2.66, 21.51], [1.44, 2.66, 21.51], [2.23, 10.41, 21.6], [3.68, 3.99, 21.85], [0.0, 9.02, 22.11], [3.68, 9.17, 22.19], [0.0, 4.01, 22.0], [2.28, 7.85, 22.69], [1.43, 5.25, 22.45], [5.94, 5.25, 22.45], [5.08, 7.85, 22.69], [1.84, 1.41, 23.52], [5.53, 1.41, 23.52], [1.83, 6.48, 24.03], [5.53, 6.48, 24.03], [3.68, 2.68, 23.7], [0.0, 0.05, 23.89], [7.36, 7.1, 23.96], [3.68, 5.72, 23.89], [7.36, 3.06, 23.69], [3.68, 10.09, 23.87], [1.46, 4.86, 25.2], [5.9, 4.86, 25.2], [3.68, 9.46, 26.02], [7.36, 3.54, 25.65], [5.94, 2.12, 25.8], [1.42, 2.12, 25.8], [3.68, 5.34, 44.41], [7.36, 9.61, 44.41], [5.67, 6.11, 44.21], [1.7, 6.11, 44.21], [5.37, 8.85, 44.19], [1.99, 8.86, 44.19], [1.84, 2.27, 42.41], [5.52, 2.27, 42.41], [1.85, 7.48, 42.9], [5.53, 7.47, 42.9], [7.36, 0.74, 43.06], [3.68, 3.79, 43.06], [0.0, 8.15, 42.75], [3.68, 6.79, 42.75], [0.0, 3.44, 42.57], [3.68, 1.1, 42.56], [5.33, 8.75, 41.27], [2.04, 8.75, 41.27], [5.72, 6.19, 41.28], [1.64, 6.19, 41.28], [0.0, 9.8, 41.04], [3.68, 5.15, 41.04], [3.68, 10.15, 40.86], [0.0, 4.79, 40.86], [5.86, 1.0, 40.53], [1.5, 1.0, 40.53], [5.18, 3.53, 40.53], [2.18, 3.53, 40.53], [1.84, 7.47, 39.05], [5.52, 7.47, 39.05], [1.84, 2.27, 39.05], [5.52, 2.27, 39.05], [-0.0, 6.02, 39.05], [3.68, 8.93, 39.05], [0.0, 3.0, 39.05], [3.68, 1.53, 39.05], [0.0, 8.83, 39.05], [3.68, 6.12, 39.05], [5.28, 3.57, 37.59], [2.08, 3.57, 37.59], [5.77, 0.96, 37.59], [1.59, 0.96, 37.59], [0.0, 4.69, 37.3], [3.68, 10.25, 37.3], [3.68, 5.05, 37.03], [-0.0, 9.9, 37.03], [5.77, 6.17, 36.74], [1.6, 6.17, 36.74], [5.28, 8.78, 36.74], [2.09, 8.77, 36.74], [1.84, 2.27, 35.27], [5.52, 2.27, 35.28], [1.84, 7.47, 35.28], [5.52, 7.47, 35.28], [-0.0, 0.81, 35.28], [3.68, 3.72, 35.28], [0.0, 8.21, 35.28], [3.68, 6.74, 35.27], [0.0, 3.62, 35.28], [3.68, 0.91, 35.28], [5.28, 8.78, 33.81], [2.08, 8.78, 33.81], [5.77, 6.17, 33.81], [1.59, 6.17, 33.81], [0.0, 9.9, 33.52], [3.68, 5.05, 33.52], [3.68, 10.25, 33.25], [-0.0, 4.69, 33.25], [5.77, 0.97, 32.96], [1.6, 0.96, 32.96], [5.28, 3.57, 32.97], [2.09, 3.57, 32.97], [1.83, 7.51, 31.66], [5.54, 7.51, 31.66], [1.84, 2.22, 31.51], [5.52, 2.22, 31.51], [0.0, 6.03, 31.37], [3.68, 8.9, 31.49], [0.0, 2.98, 31.46], [3.68, 1.77, 31.71], [0.0, 8.87, 31.6], [3.68, 6.07, 31.43], [5.3, 3.5, 29.97], [2.07, 3.5, 29.97], [5.56, 0.8, 30.12], [1.8, 0.8, 30.13], [0.0, 4.69, 29.61], [3.68, 9.64, 29.4], [3.68, 5.02, 29.36], [0.0, 9.84, 29.47], [5.64, 5.86, 28.59], [1.73, 5.86, 28.59], [5.66, 8.28, 29.5], [1.7, 8.28, 29.49], [1.96, 2.12, 28.09], [5.41, 2.12, 28.09], [1.74, 7.5, 27.6], [5.62, 7.5, 27.6], [7.36, 1.13, 28.07], [3.68, 3.61, 27.57], [7.36, 7.15, 26.96], [3.68, 7.77, 27.85], [7.36, 3.72, 27.54], [3.68, 0.77, 27.76], [5.8, 9.44, 27.26], [1.57, 9.44, 27.26], [5.07, 7.45, 25.62], [2.3, 7.45, 25.62], [7.36, 0.08, 26.05], [3.68, 3.94, 25.38]], "largest_force_eV_per_A": 0.015}, "notes_on_the_results": {"warnings": ["Ca₂Ta₂O₇'s bare levels, and so the dipole, are those of its partly filled plane, and may be far from a real surface's. So may the line-up, where the crystals hardly bond.", "Gd₃NbO₇'s bare levels, and so the dipole, are those of its partly filled plane, and may be far from a real surface's. So may the line-up, where the crystals hardly bond.", "The joined cell has rearranged, moving an atom of Ca in Ca₂Ta₂O₇ by 4.9 Å and an atom of O in Gd₃NbO₇ by 1.6 Å, and another search could end elsewhere.", "The crystals have begun to react or mix, and the values include that. These atoms have lost at least half of their shortest bonds to their own crystal, and are bonded to the other: 1 Gd of Gd₃NbO₇ (from O to O)."]}, "run_times": ["structure search with the learned potential PET-MAD and D3 (220 atoms): 1,543 s on 16 vCPUs (AMD EPYC).", "r²SCAN+rVV10 potentials and edges of a bulk crystal in our DFT code (22 atoms): 8 s on 16 vCPUs (AMD EPYC).", "HSE06 band edges of a bulk crystal in our DFT code (22 atoms): 15 s on 60 vCPUs (Intel Xeon).", "r²SCAN+rVV10 potentials and edges of a bulk crystal in our DFT code (22 atoms): 8 s on 16 vCPUs (AMD EPYC).", "HSE06 band edges of a bulk crystal in our DFT code (22 atoms): 48 s on 60 vCPUs (AMD EPYC).", "r²SCAN+rVV10 relaxation of a slab in our DFT code, 8 runs (110 to 220 atoms): 216 to 4,080 s each on 16 vCPUs (AMD EPYC).", "r²SCAN+rVV10 single point of a slab in our DFT code, 6 runs (110 to 220 atoms): 191 to 1,994 s each on 16 vCPUs (AMD EPYC, Intel Xeon).", "r²SCAN+rVV10 relaxation of a slab in our DFT code (110 atoms): 111 s on 16 vCPUs (AMD EPYC).", "r²SCAN+rVV10 single point of a slab in our DFT code (110 atoms): 99 s on 16 vCPUs (Intel Xeon)."]}